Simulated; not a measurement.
{"material": "P-4m2 InGaAs₂(112) [zincblende (110)] on Pmc2₁ AlInN₂(100) [wurtzite (11-20)]", "family": "junctions of semiconductors and insulators", "design": {"substrate": "AlInN2", "film": "InGaAs2", "fit": 1}, "method": "One abrupt interface between two stoichiometric slabs in vacuum, at 0 K, with the film strained to the substrate. Indices are on the axes of each space group's standard setting. Each crystal was relaxed beforehand in r²SCAN+rVV10 in VASP. The learned potential PET-MAD ranked its faces and endings, and with D3 chose the arrangement, and but for magnetic metals and some other magnets set the film's thinning and inner displacements and each slab's far face, which DFT holds as they are. r²SCAN+rVV10 in our DFT code (PAW, 480 eV, dipole correction) relaxed up to 6 Å on each side of the interface, and the same atoms of each slab alone, for up to three pairs of endings. The values are those of the pair with the highest work of separation less the cost of its two cuts, which is the potential's less what the bare slabs gain in DFT. Band edges are those of the unstrained bulk crystals in HSE06, plus any spin–orbit shift from r²SCAN in VASP, lined up by the atoms' potentials in each slab's middle, and followed to the interface along any field there.", "check_against_measurements": {"summary": "The valence offsets were compared with published measurements on 103 pairs, whatever face was measured, and the conduction offsets on 40, many of them derived from measured gaps. They were 0.91 and 0.93 eV off (root mean square). Half of the valence offsets were within 0.38 eV, but 19 missed by over 1 eV, and the worst by 3.9 eV. Sorted afterwards, those with a face that is said to be made neutral by a partly filled plane, or with a warning of a field, did no better than predicting no change, and those with a gap of over 6 eV were about 1.2 eV off. The work and the dipole are unchecked. About a fifth of the library was added after this comparison: most of its magnets, ordered alloys and semimetals, every crystal of over 24 atoms, and those with Pr, Nd or a noble gas.", "properties": {"valence offset": {"bar": "missed, with a mean error in a change of 0.92 eV, against a bar of 0.35 and 1.76 for predicting no change", "least_change_taken_as_resolved": "0.95 eV"}, "conduction offset": {"bar": "missed, with a mean error in a change of 0.70 eV, against a bar of 0.35 and 1.42 for predicting no change", "least_change_taken_as_resolved": "0.95 eV"}}}, "warnings": ["Under this face, AlInN₂'s ordered cell has planes with unlike shares of In and Al, where a random alloy's are alike. So its bare levels and the values belong to this ordering and ending, and needn't be the alloy's.", "AlInN₂ is a small ordered cell, which stands for a crystal whose mixed atoms are usually disordered. Its gap and band edges may differ from a random one's by a few tenths of an eV.", "InGaAs₂ is a small ordered cell, which stands for a crystal whose mixed atoms are usually disordered. Its gap and band edges may differ from a random one's by a few tenths of an eV.", "Nothing tests how far the two crystals would react in time, or whether this interface could be grown. Other faces, endings or oxygen contents can give very different values."], "substrate": {"formula": "AlInN2", "space_group": "Pmc2_1", "lattice_lengths_A": [3.288, 5.762, 5.368], "face": "(100)", "cells_in_the_ending": 1, "outer_planes_before_relaxing": "In₂N₂, Al₂N₂ at 1.6 Å", "on_the_relaxed_bare_face": "each element's outermost atom lies at a depth of 0.0 Å for N, 0.0 Å for In and 1.6 Å for Al", "hse06_gap_eV": 2.51, "r2scan_rvv10_gap_without_spin_orbit_coupling_eV": 1.75, "spin_orbit_coupling_included": true, "bare_ionisation_energy_eV": 5.72, "bare_electron_affinity_eV": 3.2}, "film": {"formula": "InGaAs2", "space_group": "P-4m2", "lattice_lengths_A": [4.129, 4.129, 5.929], "face": "(112)", "cells_in_the_ending": 1, "outer_planes_before_relaxing": "InGaAs₂, InGaAs₂ at 2.2 Å", "on_the_relaxed_bare_face": "each element's outermost atom lies at a depth of 0.0 Å for As, 0.8 Å for In and 0.9 Å for Ga", "note": "The lattice lengths are the unstrained crystal's, and the bare levels the strained film's.", "hse06_gap_eV": 0.56, "r2scan_rvv10_gap_without_spin_orbit_coupling_eV": 0.33, "spin_orbit_coupling_included": true, "bare_ionisation_energy_eV": 4.98, "bare_electron_affinity_eV": 4.43}, "fit": "2 cells of InGaAs₂(112) on 3 of AlInN₂(100), with [1-10] along [010], in 92.8 Å² and 232 atoms; the film is strained by −1.3% and −3.2% in the plane and +1.5% along its normal", "values": {"valence_offset_eV": 1.28, "conduction_offset_eV": -0.68, "work_of_separation_J_per_m2": 1.26, "shortest_distance_across_A": 1.93, "interface_dipole_eV": 0.55, "alignment": "straddling (type I), with the lower conduction edge in InGaAs₂ and the higher valence edge in InGaAs₂"}, "standard_errors": {}, "definitions": {"valence_offset_eV": "The film's valence edge less the substrate's.", "conduction_offset_eV": "The film's conduction edge less the substrate's.", "work_of_separation_J_per_m2": "The energy to part the interface into two relaxed slabs, with the film still strained.", "shortest_distance_across_A": "The shortest distance between an atom of the substrate and one of the film.", "interface_dipole_eV": "How far joining raises the film's levels against the substrate's, from where a common vacuum level puts them."}, "search": ["the learned potential PET-MAD, with D3's dispersion, relaxed 32 placings of 2 pairs of endings, and has a work of separation of 1.30 J/m² for this one", "AlInN₂ ends, before relaxing and in one cell of its face, in In₂N₂, Al₂N₂ at 1.6 Å", "InGaAs₂ ends, before relaxing and in one cell of its face, in InGaAs₂, InGaAs₂ at 2.2 Å", "AlInN₂'s indices are on its ordered cell's axes, and its (100) is the (11-20) face of its parent wurtzite", "InGaAs₂'s indices are on its ordered cell's axes, and its (112) is the (110) face of its parent zincblende"], "other_endings": ["in the same DFT with AlInN₂ ending in Al₂N₂, In₂N₂ at 1.6 Å, which ranks 0.23 J/m² behind: valence offset +1.74 eV, conduction offset −0.22 eV, dipole −0.07 eV and work of separation 1.04 J/m², with a bare ionisation energy of 6.79 eV for AlInN₂ and Ga–N nearest across (its joined cell's furthest atom, of In, moved 0.67 Å)"], "bonding": "shortest distance across 1.93 Å (Ga–N, the film's atom first); contacts within 1.17 times their covalent radii and 0.7 Å of both atoms' shortest: Ga–N 1.1 per nm² at 1.93 Å, As–N 2.2 per nm² at 1.97–2.00 Å, In–N 2.2 per nm² at 2.18–2.30 Å, Ga–In 1.1 per nm² at 2.52 Å, As–In 3.2 per nm² at 2.58–2.62 Å, In–In 1.1 per nm² at 2.67 Å", "structure": {"cell_A": [[0.0, 5.762, 0.0], [-16.105, 0.0, 0.0], [0.0, 0.0, 56.0]], "symbols": "Al Al N N In In N N Al Al N N In In N N Al Al N N In In N N Al Al N N In In N N Al Al N N In In N N Al Al N N In In N N Al Al N N In In N N Al Al N N In In N N Al Al N N In In N N Al Al N N In In N N Al Al N N In In N N Al Al N N In In N N Al Al N N In In N N Al Al N N In In N N Al Al N N In In N N Al Al N N In In N N Al Al N N In In N N Al Al N N In In N N As In Ga As As In Ga As As In Ga As As In Ga As As In Ga As As In Ga As As In Ga As As In Ga As As In Ga As As In Ga As As In Ga As As In Ga As As In Ga As As In Ga As As In Ga As As In Ga As As In Ga As As In Ga As As In Ga As As In Ga As As In Ga As As In Ga As", "substrate_atoms": 144, "positions_from_the_learned_potential_A": [[-7.98, 3.59, 7.54], [-10.66, 2.18, 7.54], [-6.23, 3.67, 7.22], [-8.91, 2.1, 7.22], [-10.76, 4.79, 8.81], [-8.08, 0.98, 8.81], [-8.59, 4.67, 8.93], [-5.9, 1.09, 8.93], [-8.04, 3.79, 10.57], [-10.72, 1.97, 10.57], [-6.15, 3.68, 10.52], [-8.83, 2.08, 10.52], [-10.73, 4.75, 12.18], [-8.05, 1.01, 12.18], [-8.55, 4.67, 12.18], [-5.87, 1.09, 12.18], [-8.04, 3.81, 13.82], [-10.73, 1.96, 13.82], [-6.16, 3.65, 13.82], [-8.85, 2.11, 13.82], [-10.73, 4.75, 15.47], [-8.05, 1.01, 15.47], [-8.55, 4.67, 15.47], [-5.87, 1.09, 15.47], [-8.04, 3.81, 17.11], [-10.73, 1.96, 17.11], [-6.16, 3.65, 17.11], [-8.85, 2.11, 17.11], [-10.73, 4.75, 18.76], [-8.05, 1.01, 18.76], [-8.55, 4.67, 18.76], [-5.87, 1.09, 18.76], [-8.04, 3.81, 20.4], [-10.73, 1.96, 20.4], [-6.16, 3.65, 20.4], [-8.85, 2.11, 20.4], [-10.76, 4.73, 22.09], [-8.05, 0.99, 22.03], [-8.56, 4.67, 22.04], [-5.87, 1.1, 22.05], [-8.03, 3.8, 23.65], [-10.74, 1.87, 23.49], [-6.14, 3.68, 23.68], [-8.86, 2.13, 23.63], [-10.76, 4.44, 25.44], [-8.76, 0.98, 25.4], [-8.5, 4.64, 25.28], [-5.81, 1.14, 25.32], [-2.61, 3.59, 7.54], [-5.29, 2.18, 7.54], [-0.86, 3.67, 7.22], [-3.54, 2.1, 7.22], [-5.39, 4.79, 8.81], [-2.71, 0.98, 8.81], [-3.22, 4.67, 8.93], [-0.54, 1.09, 8.93], [-2.67, 3.79, 10.57], [-5.35, 1.97, 10.57], [-0.78, 3.68, 10.52], [-3.47, 2.08, 10.52], [-5.36, 4.75, 12.18], [-2.68, 1.01, 12.18], [-3.18, 4.67, 12.18], [-0.5, 1.09, 12.18], [-2.67, 3.81, 13.82], [-5.36, 1.96, 13.82], [-0.8, 3.65, 13.82], [-3.48, 2.11, 13.82], [-5.36, 4.75, 15.47], [-2.68, 1.01, 15.47], [-3.18, 4.67, 15.47], [-0.5, 1.09, 15.47], [-2.67, 3.81, 17.11], [-5.36, 1.96, 17.11], [-0.8, 3.65, 17.11], [-3.48, 2.11, 17.11], [-5.36, 4.75, 18.76], [-2.68, 1.01, 18.76], [-3.18, 4.67, 18.76], [-0.5, 1.09, 18.76], [-2.67, 3.81, 20.4], [-5.36, 1.96, 20.4], [-0.8, 3.65, 20.4], [-3.48, 2.11, 20.4], [-5.37, 4.77, 22.02], [-2.69, 1.02, 22.04], [-3.18, 4.68, 22.04], [-0.51, 1.11, 22.08], [-2.7, 3.81, 23.65], [-5.37, 1.98, 23.65], [-0.81, 3.7, 23.72], [-3.48, 2.11, 23.7], [-5.47, 4.77, 25.37], [-2.95, 1.03, 25.45], [-3.24, 4.68, 25.29], [-0.72, 1.2, 25.32], [-13.35, 3.59, 7.54], [-16.03, 2.18, 7.54], [-11.6, 3.67, 7.22], [-14.28, 2.1, 7.22], [-0.03, 4.79, 8.81], [-13.45, 0.98, 8.81], [-13.96, 4.67, 8.93], [-11.27, 1.09, 8.93], [-13.4, 3.79, 10.57], [-16.09, 1.97, 10.57], [-11.52, 3.68, 10.52], [-14.2, 2.08, 10.52], [-16.1, 4.75, 12.18], [-13.42, 1.01, 12.18], [-13.92, 4.67, 12.18], [-11.24, 1.09, 12.18], [-13.41, 3.81, 13.82], [-16.09, 1.96, 13.82], [-11.53, 3.65, 13.82], [-14.22, 2.11, 13.82], [-16.1, 4.75, 15.47], [-13.42, 1.01, 15.47], [-13.92, 4.67, 15.47], [-11.24, 1.09, 15.47], [-13.41, 3.81, 17.11], [-16.09, 1.96, 17.11], [-11.53, 3.65, 17.11], [-14.22, 2.11, 17.11], [-16.1, 4.75, 18.76], [-13.42, 1.01, 18.76], [-13.92, 4.67, 18.76], [-11.24, 1.09, 18.76], [-13.41, 3.81, 20.4], [-16.09, 1.96, 20.4], [-11.53, 3.65, 20.4], [-14.22, 2.11, 20.4], [-0.01, 4.77, 22.01], [-13.45, 0.99, 22.05], [-13.95, 4.64, 22.07], [-11.29, 1.03, 21.91], [-13.45, 3.73, 23.69], [-0.0, 2.0, 23.69], [-11.6, 3.52, 23.67], [-14.23, 2.01, 23.81], [-0.09, 4.9, 25.29], [-13.11, 0.89, 25.31], [-14.06, 4.68, 25.28], [-11.05, 0.7, 24.87], [-8.67, 1.88, 48.78], [-10.83, 3.05, 47.99], [-14.78, 3.0, 47.94], [-12.9, 1.64, 48.58], [-14.75, 4.84, 46.37], [-8.78, 0.61, 46.45], [-12.81, 0.56, 46.36], [-10.87, 4.86, 46.17], [-12.77, 1.96, 44.3], [-14.87, 3.46, 44.16], [-10.81, 3.4, 44.17], [-8.88, 1.91, 44.14], [-10.77, 4.84, 42.18], [-12.85, 0.59, 42.08], [-8.83, 0.55, 42.09], [-14.94, 4.85, 41.99], [-8.79, 1.96, 40.07], [-10.87, 3.47, 39.97], [-14.9, 3.43, 39.98], [-12.96, 1.97, 39.88], [-14.86, 4.84, 37.96], [-8.89, 0.59, 37.86], [-12.92, 0.55, 37.86], [-10.98, 4.85, 37.77], [-12.88, 1.96, 35.85], [-14.96, 3.47, 35.75], [-10.94, 3.43, 35.75], [-9.0, 1.97, 35.66], [-10.89, 4.84, 33.74], [-12.98, 0.59, 33.64], [-8.96, 0.55, 33.64], [-15.07, 4.85, 33.55], [-8.84, 2.0, 31.74], [-10.97, 3.4, 31.63], [-15.13, 3.44, 31.53], [-13.14, 2.04, 31.54], [-15.07, 4.86, 29.46], [-8.93, 0.43, 29.75], [-13.1, 0.45, 29.75], [-11.11, 4.85, 29.54], [-12.84, 1.72, 27.74], [-7.44, 3.9, 27.11], [-11.01, 3.28, 27.67], [-8.97, 1.99, 27.73], [-0.62, 1.88, 48.78], [-2.77, 3.05, 47.99], [-6.72, 3.0, 47.94], [-4.85, 1.64, 48.58], [-6.69, 4.84, 46.37], [-0.73, 0.61, 46.45], [-4.76, 0.56, 46.36], [-2.82, 4.86, 46.17], [-4.72, 1.96, 44.3], [-6.82, 3.46, 44.16], [-2.76, 3.4, 44.17], [-0.83, 1.91, 44.14], [-2.72, 4.84, 42.18], [-4.8, 0.59, 42.08], [-0.78, 0.55, 42.09], [-6.89, 4.85, 41.99], [-0.74, 1.96, 40.07], [-2.82, 3.47, 39.97], [-6.85, 3.43, 39.98], [-4.91, 1.97, 39.88], [-6.81, 4.84, 37.96], [-0.84, 0.59, 37.86], [-4.87, 0.55, 37.86], [-2.93, 4.85, 37.77], [-4.82, 1.96, 35.85], [-6.91, 3.47, 35.75], [-2.89, 3.43, 35.75], [-0.94, 1.97, 35.66], [-2.84, 4.84, 33.74], [-4.92, 0.59, 33.64], [-0.9, 0.55, 33.64], [-7.01, 4.85, 33.55], [-0.93, 1.95, 31.53], [-2.93, 3.6, 31.4], [-6.86, 3.4, 31.55], [-4.93, 1.94, 31.32], [-6.83, 4.79, 29.5], [-0.94, 0.79, 29.17], [-5.04, 0.61, 29.19], [-3.03, 4.93, 29.01], [-5.18, 1.97, 26.89], [-14.28, 3.71, 27.24], [-2.92, 3.62, 26.88], [-0.63, 2.34, 26.87]], "relaxed_positions_A": [[-7.98, 3.59, 7.54], [-10.66, 2.18, 7.54], [-6.23, 3.67, 7.22], [-8.91, 2.1, 7.22], [-10.76, 4.79, 8.81], [-8.08, 0.98, 8.81], [-8.59, 4.67, 8.93], [-5.9, 1.09, 8.93], [-8.04, 3.79, 10.57], [-10.72, 1.97, 10.57], [-6.15, 3.68, 10.52], [-8.83, 2.08, 10.52], [-10.73, 4.75, 12.18], [-8.05, 1.01, 12.18], [-8.55, 4.67, 12.18], [-5.87, 1.09, 12.18], [-8.04, 3.81, 13.82], [-10.73, 1.96, 13.82], [-6.16, 3.65, 13.82], [-8.85, 2.11, 13.82], [-10.73, 4.75, 15.47], [-8.05, 1.01, 15.47], [-8.55, 4.67, 15.47], [-5.87, 1.09, 15.47], [-8.04, 3.81, 17.11], [-10.73, 1.96, 17.11], [-6.16, 3.65, 17.11], [-8.85, 2.11, 17.11], [-10.73, 4.75, 18.76], [-8.05, 1.01, 18.76], [-8.55, 4.67, 18.76], [-5.87, 1.09, 18.76], [-8.04, 3.81, 20.4], [-10.73, 1.96, 20.4], [-6.16, 3.65, 20.4], [-8.85, 2.11, 20.4], [-10.77, 4.73, 22.11], [-8.06, 1.0, 22.04], [-8.57, 4.67, 22.02], [-5.87, 1.1, 22.04], [-8.02, 3.83, 23.64], [-10.72, 1.88, 23.57], [-6.13, 3.69, 23.66], [-8.82, 2.13, 23.67], [-10.69, 4.57, 25.42], [-8.25, 1.03, 25.39], [-8.5, 4.69, 25.24], [-5.93, 1.19, 25.34], [-2.61, 3.59, 7.54], [-5.29, 2.18, 7.54], [-0.86, 3.67, 7.22], [-3.54, 2.1, 7.22], [-5.39, 4.79, 8.81], [-2.71, 0.98, 8.81], [-3.22, 4.67, 8.93], [-0.54, 1.09, 8.93], [-2.67, 3.79, 10.57], [-5.35, 1.97, 10.57], [-0.78, 3.68, 10.52], [-3.47, 2.08, 10.52], [-5.36, 4.75, 12.18], [-2.68, 1.01, 12.18], [-3.18, 4.67, 12.18], [-0.5, 1.09, 12.18], [-2.67, 3.81, 13.82], [-5.36, 1.96, 13.82], [-0.8, 3.65, 13.82], [-3.48, 2.11, 13.82], [-5.36, 4.75, 15.47], [-2.68, 1.01, 15.47], [-3.18, 4.67, 15.47], [-0.5, 1.09, 15.47], [-2.67, 3.81, 17.11], [-5.36, 1.96, 17.11], [-0.8, 3.65, 17.11], [-3.48, 2.11, 17.11], [-5.36, 4.75, 18.76], [-2.68, 1.01, 18.76], [-3.18, 4.67, 18.76], [-0.5, 1.09, 18.76], [-2.67, 3.81, 20.4], [-5.36, 1.96, 20.4], [-0.8, 3.65, 20.4], [-3.48, 2.11, 20.4], [-5.37, 4.77, 22.03], [-2.7, 0.99, 22.04], [-3.19, 4.65, 22.04], [-0.52, 1.1, 22.08], [-2.73, 3.74, 23.65], [-5.39, 1.99, 23.66], [-0.84, 3.68, 23.71], [-3.5, 2.04, 23.71], [-5.49, 4.75, 25.41], [-2.92, 0.9, 25.42], [-3.27, 4.56, 25.28], [-0.74, 1.17, 25.36], [-13.35, 3.59, 7.54], [-16.03, 2.18, 7.54], [-11.6, 3.67, 7.22], [-14.28, 2.1, 7.22], [-0.03, 4.79, 8.81], [-13.45, 0.98, 8.81], [-13.96, 4.67, 8.93], [-11.27, 1.09, 8.93], [-13.4, 3.79, 10.57], [-16.09, 1.97, 10.57], [-11.52, 3.68, 10.52], [-14.2, 2.08, 10.52], [-16.1, 4.75, 12.18], [-13.42, 1.01, 12.18], [-13.92, 4.67, 12.18], [-11.24, 1.09, 12.18], [-13.41, 3.81, 13.82], [-16.09, 1.96, 13.82], [-11.53, 3.65, 13.82], [-14.22, 2.11, 13.82], [-16.1, 4.75, 15.47], [-13.42, 1.01, 15.47], [-13.92, 4.67, 15.47], [-11.24, 1.09, 15.47], [-13.41, 3.81, 17.11], [-16.09, 1.96, 17.11], [-11.53, 3.65, 17.11], [-14.22, 2.11, 17.11], [-16.1, 4.75, 18.76], [-13.42, 1.01, 18.76], [-13.92, 4.67, 18.76], [-11.24, 1.09, 18.76], [-13.41, 3.81, 20.4], [-16.09, 1.96, 20.4], [-11.53, 3.65, 20.4], [-14.22, 2.11, 20.4], [0.01, 4.75, 22.03], [-13.41, 1.01, 22.08], [-13.94, 4.65, 22.07], [-11.26, 1.06, 21.93], [-13.43, 3.74, 23.73], [-0.02, 1.99, 23.7], [-11.58, 3.54, 23.7], [-14.26, 2.04, 23.81], [-0.12, 4.86, 25.3], [-13.19, 0.89, 25.33], [-14.1, 4.67, 25.31], [-11.18, 0.75, 24.89], [-8.63, 1.91, 48.82], [-10.79, 3.07, 48.03], [-14.74, 3.02, 47.98], [-12.86, 1.66, 48.63], [-14.7, 4.87, 46.42], [-8.74, 0.63, 46.5], [-12.77, 0.58, 46.4], [-10.83, 4.88, 46.21], [-12.73, 1.98, 44.34], [-14.83, 3.48, 44.21], [-10.77, 3.43, 44.21], [-8.84, 1.94, 44.19], [-10.73, 4.86, 42.23], [-12.81, 0.61, 42.13], [-8.79, 0.57, 42.13], [-14.9, 4.87, 42.03], [-8.75, 1.98, 40.11], [-10.83, 3.49, 40.02], [-14.86, 3.45, 40.02], [-12.92, 1.99, 39.92], [-14.82, 4.86, 38.0], [-8.85, 0.61, 37.91], [-12.88, 0.57, 37.91], [-10.94, 4.87, 37.81], [-12.84, 1.98, 35.89], [-14.92, 3.49, 35.79], [-10.9, 3.45, 35.8], [-8.96, 1.99, 35.7], [-10.85, 4.86, 33.78], [-12.94, 0.61, 33.68], [-8.92, 0.57, 33.69], [-15.03, 4.87, 33.59], [-8.81, 2.0, 31.77], [-10.92, 3.45, 31.64], [-15.07, 3.45, 31.57], [-13.08, 2.06, 31.58], [-15.01, 4.87, 29.52], [-8.87, 0.47, 29.72], [-13.02, 0.46, 29.77], [-11.04, 4.84, 29.51], [-12.84, 1.72, 27.75], [-7.39, 3.89, 27.08], [-11.0, 3.28, 27.56], [-8.96, 1.99, 27.68], [-0.58, 1.91, 48.82], [-2.73, 3.07, 48.03], [-6.68, 3.02, 47.98], [-4.81, 1.66, 48.63], [-6.65, 4.87, 46.42], [-0.69, 0.63, 46.5], [-4.72, 0.58, 46.4], [-2.78, 4.88, 46.21], [-4.68, 1.98, 44.34], [-6.78, 3.48, 44.21], [-2.72, 3.43, 44.21], [-0.79, 1.94, 44.19], [-2.68, 4.86, 42.23], [-4.76, 0.61, 42.13], [-0.74, 0.57, 42.13], [-6.85, 4.87, 42.03], [-0.7, 1.98, 40.11], [-2.78, 3.49, 40.02], [-6.81, 3.45, 40.02], [-4.87, 1.99, 39.92], [-6.77, 4.86, 38.0], [-0.8, 0.61, 37.91], [-4.83, 0.57, 37.91], [-2.89, 4.87, 37.81], [-4.78, 1.98, 35.89], [-6.87, 3.49, 35.79], [-2.85, 3.45, 35.8], [-0.9, 1.99, 35.7], [-2.8, 4.86, 33.78], [-4.88, 0.61, 33.68], [-0.86, 0.57, 33.69], [-6.97, 4.87, 33.59], [-0.88, 1.98, 31.59], [-2.89, 3.63, 31.43], [-6.84, 3.42, 31.6], [-4.9, 1.97, 31.38], [-6.8, 4.74, 29.55], [-0.87, 0.81, 29.22], [-5.01, 0.57, 29.3], [-2.97, 4.98, 29.08], [-4.88, 1.74, 26.94], [-14.28, 3.73, 27.28], [-3.06, 3.6, 26.95], [-0.72, 2.37, 26.92]], "largest_force_eV_per_A": 0.198}, "run_times": ["structure search with the learned potential PET-MAD and D3 (232 atoms): 452 s on 16 vCPUs (Intel Xeon).", "r²SCAN+rVV10 potentials and edges of a bulk crystal in our DFT code, 2 runs (4 to 8 atoms): 5 to 6 s each on 16 vCPUs (AMD EPYC).", "HSE06 band edges of a bulk crystal in our DFT code, 2 runs (4 to 8 atoms): 7 to 9 s each on 16 vCPUs (AMD EPYC).", "r²SCAN+rVV10 relaxation of a slab in our DFT code, 5 runs (88 to 232 atoms): 123 to 3,167 s each on 16 vCPUs (AMD EPYC).", "r²SCAN+rVV10 single point of a slab in our DFT code, 5 runs (88 to 232 atoms): 45 to 549 s each on 16 vCPUs (AMD EPYC, Intel Xeon)."]}